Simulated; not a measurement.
{"formula": "LaRu2IrB2", "space_group": "Cmmm", "property": "Bader charges", "method": {"name": "r²SCAN, with Bader's analysis of the density", "program": "our DFT code", "known_error": "In our tests on over 100 crystals, our DFT code's and VASP's mean charges of an element differed by 0.01 e in the median, and by about 0.3 e at most, in perchlorates, where our DFT code's match a calculation with all the electrons."}, "notes": ["A Bader charge is not an oxidation state: in a salt it's usually smaller, and in an alloy it also counts how the atoms share the space.", "Our own script averages the atoms' charges, and gives any maximum of the density on a bond between two like atoms of a non-metal or metalloid to those atoms.", "Electrons between the atoms, as in an electride, count as an atom's unless the density has a maximum there.", "The values leave out spin–orbit coupling."], "structure": {"cell": {"a": 5.654, "b": 9.637, "c": 2.999}, "sites": [["La", "2a", 0, 0, 0], ["Ir", "2c", 0.5, 0, 0.5], ["Ru", "4f", 0.25, 0.25, 0.5], ["B", "4i", 0, 0.3294, 0]], "relaxed_in": "r²SCAN", "starting_structure": "a guess, made by putting other elements into a structure that a learned potential had relaxed, and scaling its cell"}, "values": {"mean_charges_e": {"La": 1.43, "Ru": -0.22, "Ir": -0.61, "B": -0.19}, "mean_basin_volumes_Å3": {"La": 18.1, "Ir": 17.5, "Ru": 15.4, "B": 7.7}}, "ground_state": {"method": "r²SCAN", "program": "our DFT code", "energy_above_hull_meV_per_atom": 41, "magnetic_order": "none"}, "run_times": {"this_property": ["Our DFT code, r²SCAN single point with Bader charges (6 atoms, 1,092 k-points): 24 s on 4 vCPUs (AMD EPYC)."]}}